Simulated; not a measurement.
{"material": "Pm-3m Fe₄N(110) on R3c BiFeO₃(11-20)", "family": "metals on semiconductors and insulators", "design": {"substrate": "BiFeO3", "film": "Fe4N", "fit": 1}, "method": "One abrupt interface between two stoichiometric slabs in vacuum, at 0 K, with the film strained to the substrate. Indices are on the axes of each space group's standard setting. Each crystal was relaxed beforehand in r²SCAN+rVV10 in VASP. The learned potential PET-MAD ranked its faces and endings, and with D3 chose the arrangement, and but for magnetic metals and some other magnets set the film's thinning and inner displacements and each slab's far face, which DFT holds as they are. r²SCAN+rVV10 in our DFT code (PAW, 480 eV, dipole correction) relaxed up to 6 Å on each side of the interface, and the same atoms of each slab alone, for up to three pairs of endings. The values are those of the pair with the highest work of separation less the cost of its two cuts, which is the potential's less what the bare slabs gain in DFT. Band edges are those of the unstrained bulk crystals in HSE06, plus any spin–orbit shift from r²SCAN in VASP, lined up by the atoms' potentials in each slab's middle, and followed to the interface along any field there.", "check_against_measurements": {"summary": "The barriers were compared with published measurements on 249 pairs, whatever face was measured and with a pair's two barriers related by its measured gap, and were 0.45 eV off for electrons and 0.53 for holes (root mean square), with the largest misses on wide gaps. Their differences between two substrates under one metal beat predicting none, though for electrons only narrowly without the gaps of over 5 eV, but those between two metals on one substrate didn't: they were 0.44 eV off against 0.38, though 70% of those measured at 0.2 eV or more had the right sign. The works were compared with those of 62 pairs, mostly from liquid drops on ceramics or glass and then raised by 28% (the median by which the solid metals' calculated surface energies exceed their liquids' measured surface tensions), and were 0.76 J/m² too high on average, most of all on nitrides, SiC and diamond, and their differences were worse than predicting none (1.04 against 0.54 J/m²). The dipole is unchecked. Where two metals' barriers were calculated to differ by 0.65 eV or more, the measured difference was typically a third of that, so a ranking of metals is the calculation's, and may not hold in real contacts. The 25 electron barriers that were calculated at 0.6 eV or less, with 1.5 eV or more for holes, were 0.5 eV too low on average. About a fifth of the library was added after this comparison: most of its magnets, ordered alloys and semimetals, every crystal of over 24 atoms, and those with Pr, Nd or a noble gas. Eleven electron barriers with those metals, seven of them Cr's, were then 0.77 eV off, or 0.43 without Cr on BN, which was 2.2 eV too low. Three more were stopped unfinished.", "properties": {"electron barrier": {"bar": "missed, with an error in a change of substrate of 0.63 eV, against a bar of 0.40 and 1.31 for predicting no change", "least_change_taken_as_resolved": "0.65 eV"}, "hole barrier": {"bar": "missed, with an error in a change of substrate of 0.80 eV, against a bar of 0.40 and 1.71 for predicting no change", "least_change_taken_as_resolved": "0.8 eV"}}, "failed": {"a barrier's change between two metals on one substrate": "an error of 0.44 eV, against a bar of 0.40 and 0.38 for predicting no change", "work of separation": "an error in a change of 1.04 J/m², against a bar of 0.45 and 0.54 for predicting no change"}}, "known_limit": "Against measurements of liquid metals on crystals with a gap, this method's works of separation did worse than predicting no change. They are those of ideal, clean faces, and can be many times the measured ones, above all on diamond, SiC and nitrides. Our DFT code often warns that a k-mesh, which is shifted off Γ, lacks the crystal's symmetry. For 107 bulk crystals with that warning, the HSE06 gaps were within 0.1 eV of VASP's. Its effect on the slabs is untested.", "warnings": ["r²SCAN often makes a magnetic metal's moments too large, as it may Fe₄N's.", "HSE06 can miss a magnet's gap by over 1 eV. It makes those of iron(III)'s and chromium(III)'s oxides too wide, and those of manganese(II)'s compounds too narrow.", "Only one relative direction of the two magnets' spins was tried.", "Nothing tests how far the two crystals would react in time, or whether this interface could be grown. Other faces, endings or oxygen contents can give very different values."], "caution": "Some of these results are doubtful; see the notes after them.", "substrate": {"formula": "BiFeO3", "space_group": "R3c", "lattice_lengths_A": [5.558, 5.558, 13.717], "face": "(11-20)", "cells_in_the_ending": 1, "outer_planes_before_relaxing": "O, O at 0.4 Å, O at 1.3 Å, Bi₂Fe₂ at 1.7 Å (the cut goes through a plane of O₂, and leaves it partly filled, with O)", "on_the_relaxed_bare_face": "each element's outermost atom lies at a depth of 0.0 Å for O, 0.8 Å for Bi and 1.2 Å for Fe", "space_group_note": "The group is that without the spins. The cell was relaxed in a magnetic order of lower symmetry.", "hse06_gap_eV": 3.38, "r2scan_rvv10_gap_without_spin_orbit_coupling_eV": 1.89, "spin_orbit_coupling_included": false, "bare_ionisation_energy_eV": 6.64, "bare_electron_affinity_eV": 3.26}, "film": {"formula": "Fe4N", "space_group": "Pm-3m", "lattice_lengths_A": [3.789, 3.789, 3.789], "face": "(110)", "cells_in_the_ending": 1, "outer_planes_before_relaxing": "Fe₂, Fe₂N at 1.3 Å, Fe₂ at 2.7 Å", "on_the_relaxed_bare_face": "each element's outermost atom lies at a depth of 0.0 Å for Fe and 1.0 Å for N", "note": "The lattice lengths are the unstrained crystal's, and the bare levels the strained film's.", "bare_work_function_eV": 4.13}, "fit": "2 cells of Fe₄N(110) on 1 of BiFeO₃(11-20), with [1-10] along [1-10-1], in 44.0 Å² and 120 atoms; the film is strained by +4.5% and +3.7% in the plane and −4.5% along its normal", "values": {"electron_barrier_eV": 1.67, "hole_barrier_eV": 1.71, "work_of_separation_J_per_m2": 2.41, "shortest_distance_across_A": 1.83, "interface_dipole_eV": -0.8}, "standard_errors": {}, "definitions": {"electron_barrier_eV": "The substrate's conduction edge less the Fermi level.", "hole_barrier_eV": "The Fermi level less the substrate's valence edge.", "work_of_separation_J_per_m2": "The energy to part the interface into two relaxed slabs, with the film still strained.", "shortest_distance_across_A": "The shortest distance between an atom of the substrate and one of the film.", "interface_dipole_eV": "How far joining raises the film's levels against the substrate's, from where a common vacuum level puts them."}, "search": ["the learned potential PET-MAD, with D3's dispersion, relaxed 96 placings of 9 pairs of endings, and has a work of separation of 4.27 J/m² for this one", "BiFeO₃ ends, before relaxing and in one cell of its face, in O, O at 0.4 Å, O at 1.3 Å, Bi₂Fe₂ at 1.7 Å (the cut goes through a plane of O₂, and leaves it partly filled, with O)", "Fe₄N ends, before relaxing and in one cell of its face, in Fe₂, Fe₂N at 1.3 Å, Fe₂ at 2.7 Å", "the potential has no spin, and was given Ga in place of Fe and Cr in place of Fe", "in the search, magnetic Fe₄N kept its bulk's structure throughout"], "other_endings": ["in the same DFT with Fe₄N ending in Fe, Fe₂N at 1.3 Å, Fe₂ at 2.7 Å (the cut goes through a plane of Fe₂, and leaves it partly filled, with Fe), which ranks 0.39 J/m² behind: electron barrier 1.61 eV, hole barrier 1.77 eV, dipole −1.03 eV and work of separation 2.38 J/m², with a bare work function of 3.84 eV for Fe₄N and Fe–O nearest across (its joined cell's furthest atom, of O, moved 1.20 Å; less sure, for a rearranged joined cell, a rearranged bare slab and the start of a reaction or of mixing)", "in the same DFT with BiFeO₃ ending in O₂, O at 0.9 Å, Bi₂Fe₂ at 1.3 Å, O at 1.7 Å (the cut goes through a plane of O₃, and leaves it partly filled, with O₂), which ranks 0.42 J/m² behind: electron barrier 1.11 eV, hole barrier 2.27 eV, dipole −0.80 eV and work of separation 2.04 J/m², with a bare ionisation energy of 7.20 eV for BiFeO₃ and Fe–O nearest across (its joined cell's furthest atom, of O, moved 3.67 Å; less sure, for a rearranged joined cell and the start of a reaction or of mixing)"], "bonding": "shortest distance across 1.83 Å (Fe–O, the film's atom first); contacts within 1.17 times their covalent radii and 0.7 Å of both atoms' shortest: Fe–O 18.2 per nm² at 1.83–2.24 Å, Fe–Bi 2.3 per nm² at 3.08 Å", "magnetism": ["bulk BiFeO₃ is antiferromagnetic, with 4.0 µB on Fe, which came lowest from 6 collinear starts in VASP's r²SCAN before it was relaxed, by 89 meV for each magnetic atom; longer and non-collinear orders weren't tried, and the real crystal's may differ", "in our DFT code's spheres, which differ from VASP's, its magnetic atoms nearest the interface have 3.4 µB on Fe, against 3.5 to 3.6 µB on Fe at the bare face; inside the slab they have 3.7 to 3.8 µB on Fe", "BiFeO₃'s cells are counted as magnetic ones, and its slab's moments needn't cancel", "BiFeO₃'s edges leave out spin–orbit coupling", "bulk Fe₄N is ferromagnetic, with 2.7 to 3.1 µB on Fe and 10.9 µB for each formula unit, which came lowest from 6 collinear starts in VASP's r²SCAN before it was relaxed, by 132 meV for each magnetic atom; longer and non-collinear orders weren't tried, and the real crystal's may differ", "in our DFT code's spheres, which differ from VASP's, its magnetic atoms nearest the interface have 2.3 to 2.7 µB on Fe, against 2.8 µB on Fe at the bare face; inside the slab they have 2.5 to 3.1 µB on Fe", "with spins started as in the bulk, the joined cell has 111.4 µB, and its parts 113.9"], "moments_of_the_structures_atoms_bohr_magnetons": [0.14, -0.21, -0.03, 0.0, -0.0, 3.59, -3.48, 0.12, 0.01, 0.09, -0.07, -0.08, -0.06, 0.0, 0.0, 3.72, -3.72, 0.06, 0.08, 0.07, -0.09, -0.07, -0.06, 0.0, 0.0, 3.72, -3.74, 0.06, 0.06, 0.07, -0.06, -0.07, -0.06, -0.0, 0.0, 3.74, -3.74, 0.06, 0.07, 0.06, -0.07, -0.06, -0.06, -0.0, 0.0, 3.74, -3.75, 0.06, 0.04, 0.09, -0.05, -0.09, -0.03, -0.0, -0.0, 3.65, -3.65, 0.05, 0.1, -0.07, -0.14, 0.03, 0.01, -0.05, -0.24, 3.43, -3.41, 0.17, 0.22, 0.0, 3.22, 2.72, 0.08, 2.56, 2.56, 3.12, 2.68, 0.09, 2.52, 2.51, 3.12, 2.63, 0.07, 2.49, 2.46, 3.12, 2.64, 0.06, 2.52, 2.49, 3.08, 2.55, 0.03, 2.33, 2.62, 3.23, 2.71, 0.08, 2.56, 2.56, 3.12, 2.67, 0.09, 2.51, 2.51, 3.13, 2.62, 0.07, 2.5, 2.47, 3.1, 2.62, 0.06, 2.51, 2.5, 3.01, 2.68, 0.03, 2.31, 2.66], "structure": {"cell_A": [[5.586, 0.0, 0.0], [0.056, 7.88, 0.0], [0.0, 0.0, 46.08]], "symbols": "O O O Bi Bi Fe Fe O O O O O O Bi Bi Fe Fe O O O O O O Bi Bi Fe Fe O O O O O O Bi Bi Fe Fe O O O O O O Bi Bi Fe Fe O O O O O O Bi Bi Fe Fe O O O O O O Bi Bi Fe Fe O O O Fe Fe N Fe Fe Fe Fe N Fe Fe Fe Fe N Fe Fe Fe Fe N Fe Fe Fe Fe N Fe Fe Fe Fe N Fe Fe Fe Fe N Fe Fe Fe Fe N Fe Fe Fe Fe N Fe Fe Fe Fe N Fe Fe", "substrate_atoms": 70, "positions_from_the_learned_potential_A": [[4.06, 2.03, 7.24], [4.91, 6.39, 7.07], [0.68, 3.94, 7.71], [2.9, 3.82, 8.19], [3.66, 0.0, 7.95], [0.04, 2.31, 8.38], [0.36, 5.73, 8.39], [0.05, 0.49, 8.73], [2.01, 5.81, 9.32], [4.42, 2.89, 9.72], [1.8, 2.57, 9.6], [4.82, 5.99, 9.93], [3.38, 0.29, 10.61], [5.58, 0.07, 11.05], [5.56, 4.09, 11.19], [3.05, 6.15, 10.94], [3.07, 2.18, 11.01], [3.35, 4.31, 11.51], [4.87, 2.12, 12.19], [1.76, 6.57, 12.31], [4.55, 6.59, 12.54], [2.11, 2.11, 12.68], [0.61, 4.24, 13.43], [2.86, 3.97, 13.81], [2.83, 0.03, 13.81], [0.33, 2.19, 13.81], [0.36, 6.13, 13.81], [0.58, 0.3, 14.19], [2.14, 6.05, 14.93], [4.52, 2.65, 15.08], [1.73, 2.65, 15.32], [4.93, 6.05, 15.46], [3.37, 0.3, 16.2], [0.04, 0.03, 16.59], [0.07, 3.97, 16.59], [3.15, 6.13, 16.59], [3.13, 2.19, 16.59], [3.4, 4.24, 16.97], [4.9, 2.11, 17.71], [1.76, 6.59, 17.86], [4.55, 6.59, 18.1], [2.11, 2.11, 18.24], [0.61, 4.24, 18.98], [2.86, 3.97, 19.37], [2.83, 0.03, 19.37], [0.33, 2.19, 19.37], [0.36, 6.13, 19.37], [0.58, 0.3, 19.75], [2.14, 6.05, 20.49], [4.53, 2.62, 20.59], [1.71, 2.63, 20.85], [4.9, 6.02, 20.95], [3.28, 0.31, 21.72], [5.5, 0.09, 22.07], [5.45, 4.05, 21.91], [2.99, 6.16, 22.26], [2.92, 2.19, 22.31], [3.33, 4.24, 22.41], [4.66, 2.07, 23.28], [1.52, 6.53, 23.35], [4.39, 6.65, 23.61], [1.89, 1.77, 23.79], [0.58, 4.19, 24.81], [2.7, 4.19, 25.75], [3.09, 0.28, 25.91], [0.36, 2.38, 24.5], [0.23, 5.95, 24.48], [0.34, 1.91, 26.3], [4.65, 4.2, 27.44], [0.36, 6.46, 26.28], [0.32, 0.27, 39.01], [3.11, 0.27, 39.01], [3.12, 2.24, 39.01], [1.73, 2.24, 37.73], [4.52, 2.24, 37.73], [3.11, 0.27, 36.45], [0.32, 0.27, 36.45], [0.33, 2.24, 36.45], [4.52, 2.24, 35.17], [1.73, 2.24, 35.17], [0.32, 0.27, 33.89], [3.11, 0.27, 33.89], [3.12, 2.24, 33.89], [1.73, 2.24, 32.61], [4.52, 2.24, 32.61], [3.11, 0.27, 31.33], [0.32, 0.27, 31.33], [0.33, 2.24, 31.33], [4.52, 2.24, 30.05], [1.73, 2.24, 30.05], [0.32, 0.27, 28.78], [3.11, 0.27, 28.78], [3.12, 2.24, 28.78], [1.73, 2.24, 27.5], [4.52, 2.24, 27.5], [0.35, 4.21, 39.01], [3.14, 4.21, 39.01], [3.15, 6.18, 39.01], [1.76, 6.18, 37.73], [4.55, 6.18, 37.73], [3.14, 4.21, 36.45], [0.35, 4.21, 36.45], [0.36, 6.18, 36.45], [4.55, 6.18, 35.17], [1.76, 6.18, 35.17], [0.35, 4.21, 33.89], [3.14, 4.21, 33.89], [3.15, 6.18, 33.89], [1.76, 6.18, 32.61], [4.55, 6.18, 32.61], [3.14, 4.21, 31.33], [0.35, 4.21, 31.33], [0.36, 6.18, 31.33], [4.55, 6.18, 30.05], [1.76, 6.18, 30.05], [0.35, 4.21, 28.78], [3.14, 4.21, 28.78], [3.15, 6.18, 28.78], [1.76, 6.18, 27.5], [4.55, 6.18, 27.5]], "relaxed_positions_A": [[4.06, 2.03, 7.24], [4.91, 6.39, 7.07], [0.68, 3.94, 7.71], [2.9, 3.82, 8.19], [3.66, 0.0, 7.95], [0.04, 2.31, 8.38], [0.36, 5.73, 8.39], [0.05, 0.49, 8.73], [2.01, 5.81, 9.32], [4.42, 2.89, 9.72], [1.8, 2.57, 9.6], [4.82, 5.99, 9.93], [3.38, 0.29, 10.61], [5.58, 0.07, 11.05], [5.56, 4.09, 11.19], [3.05, 6.15, 10.94], [3.07, 2.18, 11.01], [3.35, 4.31, 11.51], [4.87, 2.12, 12.19], [1.76, 6.57, 12.31], [4.55, 6.59, 12.54], [2.11, 2.11, 12.68], [0.61, 4.24, 13.43], [2.86, 3.97, 13.81], [2.83, 0.03, 13.81], [0.33, 2.19, 13.81], [0.36, 6.13, 13.81], [0.58, 0.3, 14.19], [2.14, 6.05, 14.93], [4.52, 2.65, 15.08], [1.73, 2.65, 15.32], [4.93, 6.05, 15.46], [3.37, 0.3, 16.2], [0.04, 0.03, 16.59], [0.07, 3.97, 16.59], [3.15, 6.13, 16.59], [3.13, 2.19, 16.59], [3.4, 4.24, 16.97], [4.9, 2.11, 17.71], [1.76, 6.59, 17.86], [4.55, 6.59, 18.1], [2.11, 2.11, 18.24], [0.61, 4.24, 18.98], [2.86, 3.97, 19.37], [2.83, 0.03, 19.37], [0.33, 2.19, 19.37], [0.36, 6.13, 19.37], [0.58, 0.3, 19.75], [2.14, 6.05, 20.49], [4.54, 2.67, 20.64], [1.72, 2.67, 20.88], [4.91, 6.01, 21.01], [3.36, 0.31, 21.69], [5.52, 0.12, 22.09], [5.51, 4.07, 21.97], [3.06, 6.16, 22.25], [3.0, 2.22, 22.3], [3.38, 4.25, 22.51], [4.75, 2.03, 23.31], [1.66, 6.56, 23.42], [4.5, 6.68, 23.66], [1.96, 1.77, 23.78], [0.69, 4.19, 24.81], [2.84, 4.11, 25.95], [3.18, 0.21, 25.73], [0.45, 2.38, 24.57], [0.37, 5.98, 24.56], [0.41, 1.69, 26.33], [4.64, 4.16, 27.47], [0.45, 6.59, 26.33], [0.41, 0.22, 39.01], [3.2, 0.22, 39.01], [3.22, 2.19, 39.01], [1.82, 2.19, 37.73], [4.62, 2.19, 37.73], [3.2, 0.22, 36.45], [0.41, 0.22, 36.45], [0.43, 2.19, 36.45], [4.62, 2.19, 35.17], [1.82, 2.19, 35.17], [0.41, 0.22, 33.89], [3.2, 0.22, 33.89], [3.22, 2.19, 33.89], [1.82, 2.19, 32.61], [4.62, 2.19, 32.61], [3.2, 0.22, 31.36], [0.41, 0.22, 31.38], [0.41, 2.19, 31.35], [4.54, 2.14, 30.11], [1.79, 2.15, 30.07], [0.3, 0.21, 28.93], [3.1, 0.22, 28.81], [3.18, 2.18, 28.78], [1.73, 1.98, 27.6], [4.62, 1.92, 27.53], [0.44, 4.16, 39.01], [3.23, 4.16, 39.01], [3.25, 6.13, 39.01], [1.85, 6.13, 37.73], [4.64, 6.13, 37.73], [3.23, 4.16, 36.45], [0.44, 4.16, 36.45], [0.45, 6.13, 36.45], [4.64, 6.13, 35.17], [1.85, 6.13, 35.17], [0.44, 4.16, 33.89], [3.23, 4.16, 33.89], [3.25, 6.13, 33.89], [1.85, 6.13, 32.61], [4.64, 6.13, 32.61], [3.22, 4.16, 31.35], [0.42, 4.16, 31.3], [0.44, 6.12, 31.34], [4.56, 6.17, 30.11], [1.81, 6.16, 30.05], [0.5, 4.14, 28.73], [3.03, 4.17, 28.89], [3.21, 6.15, 28.76], [1.81, 6.37, 27.53], [4.68, 6.32, 27.53]], "largest_force_eV_per_A": 0.074}, "notes_on_the_results": {"warnings": ["BiFeO₃'s bare levels, and so the dipole, are those of its partly filled plane, and may be far from a real surface's. So may the line-up, where the crystals hardly bond.", "The joined cell has rearranged, moving an atom of O in BiFeO₃ by 2.0 Å, and another search could end elsewhere.", "The crystals have begun to react or mix, and the values include that. These atoms have lost at least half of their shortest bonds to their own crystal, and are bonded to the other: 2 Bi of BiFeO₃ (from O to Fe) and 2 O of BiFeO₃ (from Fe to Fe).", "Alone, the slab of BiFeO₃ has rearranged, moving an atom of O by 2.6 Å. Its bare levels are that slab's, and the work is measured against it."]}, "run_times": ["structure search with the learned potential PET-MAD and D3 (120 atoms): 745 s on 16 vCPUs (AMD EPYC).", "r²SCAN+rVV10 potentials and edges of a bulk crystal in our DFT code (10 atoms): 40 s on 16 vCPUs (AMD EPYC).", "HSE06 band edges of a bulk crystal in our DFT code (10 atoms): 28 s on 16 vCPUs (AMD EPYC).", "r²SCAN+rVV10 relaxation of a slab in our DFT code, 8 runs (50 to 120 atoms): 247 to 3,408 s each on 16 vCPUs (AMD EPYC, Intel Xeon).", "r²SCAN+rVV10 single point of a slab in our DFT code, 3 runs (120 atoms): 320 to 548 s each on 60 vCPUs (AMD EPYC, Intel Xeon).", "r²SCAN+rVV10 single point of a slab in our DFT code, 4 runs (50 to 70 atoms): 74 to 202 s each on 16 vCPUs (AMD EPYC, Intel Xeon)."]}